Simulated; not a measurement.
{"series": "Zn clusters on bare rutile TiO₂(110)", "what_changes": "the number of atoms", "about": "These values are gathered from the members' own records, and the series may have further members that aren't given here. A pair of members is compared in the methods that have both. The methods disagree on it if two put it in opposite orders, each by more than any stated margin, and it's otherwise too close to tell if one is within that margin. Signs are counted likewise. A percentage is null where the mean size is within the margin. Agreement between methods doesn't show that they're right.", "quantities": [{"quantity": "heaped less flat, for the whole cluster (positive if flat is lower), in eV", "methods_and_checks": ["Slab DFT in our DFT code, on the lowest flat and heaped clusters that a search with learned potentials and DFT found. Each semilocal method relaxed those, and any hybrid's or VASP's values are single points. A positive binding is a gain. One that breaks or much stretches a bond of the slab counts as reacted, and is used only where no other was found, or where most clusters react. A cluster is heaped if an atom sits on top of others, or stands over 1.2 Å above one and clearly further from the slab, so an upright one counts. Any other is called flat, and can be tilted, puckered or even three-dimensional. Either may be a saddle. This method missed our own marks against measurements. In r²SCAN+rVV10, dimers' binding on metals had a median error of 47% (0.09 eV; always guessing the measured median gives 34%), too strong in 6 of 14, with the right sign in 10 of 11 changes over 0.1 eV. Lone atoms' binding, nearly all on metals, had a median error of 26% (0.53 eV; always guessing the measured median gives 15%), too strong in 21 of 26, with the right sign in 48 of 62 changes over 0.1 eV. Whether the flat cluster of six is the lower gave the observed wetting in 50 of 59 pairs, and wrongly said 'wets' in 9 and 'does not wet' in 0, while guessing that metals alone are wetted gets 50. No nitride, silica or passivated face was among these. The search can miss a form's lowest cluster, and the slab, its mesh or a sheet's cell can be too small. A search of twice the effort from another seed, on 25 random pairs whose surface mostly stays intact, ended over 0.1 eV lower for 8 of 129 structures and as much higher for 1 (by at most 1.2 eV, or 11% of that one's binding against free atoms). It found 6 forms that the first hadn't, and missed 3. With a denser mesh (and a metal one layer thicker) or a wider sheet, the binding per atom of 12 clusters of four against free atoms moved by at most 0.09 eV (2%). Heaped less flat moved by at most 0.11 eV (10% of its mean size), but for one case whose new search missed the lowest heap, by 2.0 eV."], "members": [{"member": "2 atoms", "note": "Its own record lists doubts.", "r²SCAN+rVV10": 0.64, "PBEsol": 0.62, "rev-vdW-DF2": 0.43, "HSE06+D3(BJ)": 0.47}, {"member": "3 atoms", "note": "Its flat form's atoms differ in height by 0.8 Å, so that form isn't a level layer. Its own record lists doubts.", "r²SCAN+rVV10": 1.55, "PBEsol": 1.41, "rev-vdW-DF2": 1.19}, {"member": "4 atoms", "note": "Its flat form's atoms differ in height by 0.8 Å, so that form isn't a level layer. Its own record lists doubts.", "r²SCAN+rVV10": 0.63, "PBEsol": 0.47, "rev-vdW-DF2": 0.33, "HSE06+D3(BJ)": 0.51}, {"member": "5 atoms", "note": "Its flat form's atoms differ in height by 0.8 Å, so that form isn't a level layer. Its own record lists doubts.", "r²SCAN+rVV10": 0.07, "PBEsol": -0.06, "rev-vdW-DF2": 0.01}, {"member": "6 atoms", "note": "Its flat form's atoms differ in height by 1.2 Å, so that form isn't a level layer. Its own record lists doubts.", "r²SCAN+rVV10": 0.11, "PBEsol": -0.01, "rev-vdW-DF2": -0.11, "HSE06+D3(BJ)": 0.1}], "agreement": {"margin": 0.05, "all methods": {"on_each_member's_sign": {"agree": 3, "disagree": 2}, "on_each_pair's_order": {"agree": 8, "disagree": 0, "too_close_to_tell": 2}}, "PBEsol against r²SCAN+rVV10": {"on_each_member's_sign": {"agree": 3, "disagree": 1, "too_close_to_tell": 1}, "on_each_pair's_order": {"agree": 8, "disagree": 0, "too_close_to_tell": 2}, "mean_difference": -0.114, "mean_absolute_difference_as_percent_of_the_mean_size": 19.0, "mean_absolute_difference_in_changes_between_members_as_percent_of_their_mean_size": 8.6}, "rev-vdW-DF2 against r²SCAN+rVV10": {"on_each_member's_sign": {"agree": 3, "disagree": 1, "too_close_to_tell": 1}, "on_each_pair's_order": {"agree": 8, "disagree": 0, "too_close_to_tell": 2}, "mean_difference": -0.23, "mean_absolute_difference_as_percent_of_the_mean_size": 38.3, "mean_absolute_difference_in_changes_between_members_as_percent_of_their_mean_size": 19.8}, "HSE06+D3(BJ) against r²SCAN+rVV10": {"on_each_member's_sign": {"agree": 3, "disagree": 0}, "on_each_pair's_order": {"agree": 2, "disagree": 0, "too_close_to_tell": 1}, "mean_difference": -0.1, "mean_absolute_difference_as_percent_of_the_mean_size": 21.7, "mean_absolute_difference_in_changes_between_members_as_percent_of_their_mean_size": 30.2}}}, {"quantity": "binding of the last atom, against a lone adatom, in eV", "methods_and_checks": ["Slab DFT in our DFT code, on the lowest flat and heaped clusters that a search with learned potentials and DFT found. Each semilocal method relaxed those, and any hybrid's or VASP's values are single points. A positive binding is a gain. One that breaks or much stretches a bond of the slab counts as reacted, and is used only where no other was found, or where most clusters react. A cluster is heaped if an atom sits on top of others, or stands over 1.2 Å above one and clearly further from the slab, so an upright one counts. Any other is called flat, and can be tilted, puckered or even three-dimensional. Either may be a saddle. This method missed our own marks against measurements. In r²SCAN+rVV10, dimers' binding on metals had a median error of 47% (0.09 eV; always guessing the measured median gives 34%), too strong in 6 of 14, with the right sign in 10 of 11 changes over 0.1 eV. Lone atoms' binding, nearly all on metals, had a median error of 26% (0.53 eV; always guessing the measured median gives 15%), too strong in 21 of 26, with the right sign in 48 of 62 changes over 0.1 eV. Whether the flat cluster of six is the lower gave the observed wetting in 50 of 59 pairs, and wrongly said 'wets' in 9 and 'does not wet' in 0, while guessing that metals alone are wetted gets 50. No nitride, silica or passivated face was among these. The search can miss a form's lowest cluster, and the slab, its mesh or a sheet's cell can be too small. A search of twice the effort from another seed, on 25 random pairs whose surface mostly stays intact, ended over 0.1 eV lower for 8 of 129 structures and as much higher for 1 (by at most 1.2 eV, or 11% of that one's binding against free atoms). It found 6 forms that the first hadn't, and missed 3. With a denser mesh (and a metal one layer thicker) or a wider sheet, the binding per atom of 12 clusters of four against free atoms moved by at most 0.09 eV (2%). Heaped less flat moved by at most 0.11 eV (10% of its mean size), but for one case whose new search missed the lowest heap, by 2.0 eV."], "members": [{"member": "2 atoms", "note": "Its own record lists doubts.", "r²SCAN+rVV10": 1.02, "PBEsol": 1.06, "rev-vdW-DF2": 0.37, "HSE06+D3(BJ)": 0.44}, {"member": "3 atoms", "note": "Its flat form's atoms differ in height by 0.8 Å, so that form isn't a level layer. Its own record lists doubts.", "r²SCAN+rVV10": 1.14, "PBEsol": 1.08, "rev-vdW-DF2": 0.86}, {"member": "4 atoms", "note": "Its flat form's atoms differ in height by 0.8 Å, so that form isn't a level layer. Its own record lists doubts.", "r²SCAN+rVV10": 0.71, "PBEsol": 0.69, "rev-vdW-DF2": 0.33}, {"member": "5 atoms", "note": "Its flat form's atoms differ in height by 0.8 Å, so that form isn't a level layer. Its own record lists doubts.", "r²SCAN+rVV10": 0.35, "PBEsol": 0.43, "rev-vdW-DF2": 0.18}, {"member": "6 atoms", "note": "Its flat form's atoms differ in height by 1.2 Å, so that form isn't a level layer. Its own record lists doubts.", "r²SCAN+rVV10": 0.94, "PBEsol": 0.83, "rev-vdW-DF2": 0.29}], "agreement": {"margin": 0.05, "all methods": {"on_each_member's_sign": {"agree": 5, "disagree": 0}, "on_each_pair's_order": {"agree": 7, "disagree": 0, "too_close_to_tell": 3}}, "PBEsol against r²SCAN+rVV10": {"on_each_member's_sign": {"agree": 5, "disagree": 0}, "on_each_pair's_order": {"agree": 9, "disagree": 0, "too_close_to_tell": 1}, "mean_difference": -0.014, "mean_absolute_difference_as_percent_of_the_mean_size": 7.5, "mean_absolute_difference_in_changes_between_members_as_percent_of_their_mean_size": 25.4}, "rev-vdW-DF2 against r²SCAN+rVV10": {"on_each_member's_sign": {"agree": 5, "disagree": 0}, "on_each_pair's_order": {"agree": 8, "disagree": 0, "too_close_to_tell": 2}, "mean_difference": -0.426, "mean_absolute_difference_as_percent_of_the_mean_size": 51.2, "mean_absolute_difference_in_changes_between_members_as_percent_of_their_mean_size": 70.4}}}, {"quantity": "energy per atom over the bulk metal, in eV", "methods_and_checks": ["Slab DFT in our DFT code, on the lowest flat and heaped clusters that a search with learned potentials and DFT found. Each semilocal method relaxed those, and any hybrid's or VASP's values are single points. A positive binding is a gain. One that breaks or much stretches a bond of the slab counts as reacted, and is used only where no other was found, or where most clusters react. A cluster is heaped if an atom sits on top of others, or stands over 1.2 Å above one and clearly further from the slab, so an upright one counts. Any other is called flat, and can be tilted, puckered or even three-dimensional. Either may be a saddle. This method missed our own marks against measurements. In r²SCAN+rVV10, dimers' binding on metals had a median error of 47% (0.09 eV; always guessing the measured median gives 34%), too strong in 6 of 14, with the right sign in 10 of 11 changes over 0.1 eV. Lone atoms' binding, nearly all on metals, had a median error of 26% (0.53 eV; always guessing the measured median gives 15%), too strong in 21 of 26, with the right sign in 48 of 62 changes over 0.1 eV. Whether the flat cluster of six is the lower gave the observed wetting in 50 of 59 pairs, and wrongly said 'wets' in 9 and 'does not wet' in 0, while guessing that metals alone are wetted gets 50. No nitride, silica or passivated face was among these. The search can miss a form's lowest cluster, and the slab, its mesh or a sheet's cell can be too small. A search of twice the effort from another seed, on 25 random pairs whose surface mostly stays intact, ended over 0.1 eV lower for 8 of 129 structures and as much higher for 1 (by at most 1.2 eV, or 11% of that one's binding against free atoms). It found 6 forms that the first hadn't, and missed 3. With a denser mesh (and a metal one layer thicker) or a wider sheet, the binding per atom of 12 clusters of four against free atoms moved by at most 0.09 eV (2%). Heaped less flat moved by at most 0.11 eV (10% of its mean size), but for one case whose new search missed the lowest heap, by 2.0 eV."], "members": [{"member": "2 atoms", "note": "Its own record lists doubts.", "r²SCAN+rVV10": 0.78, "PBEsol": 0.8, "rev-vdW-DF2": 0.63}, {"member": "3 atoms", "note": "Its flat form's atoms differ in height by 0.8 Å, so that form isn't a level layer. Its own record lists doubts.", "r²SCAN+rVV10": 0.58, "PBEsol": 0.62, "rev-vdW-DF2": 0.4}, {"member": "4 atoms", "note": "Its flat form's atoms differ in height by 0.8 Å, so that form isn't a level layer. Its own record lists doubts.", "r²SCAN+rVV10": 0.58, "PBEsol": 0.62, "rev-vdW-DF2": 0.42}, {"member": "5 atoms", "note": "Its flat form's atoms differ in height by 0.8 Å, so that form isn't a level layer. Its own record lists doubts.", "r²SCAN+rVV10": 0.65, "PBEsol": 0.68, "rev-vdW-DF2": 0.46}, {"member": "6 atoms", "note": "Its flat form's atoms differ in height by 1.2 Å, so that form isn't a level layer. Its own record lists doubts.", "r²SCAN+rVV10": 0.6, "PBEsol": 0.65, "rev-vdW-DF2": 0.48}], "agreement": {"margin": 0.04, "all methods": {"on_each_member's_sign": {"agree": 5, "disagree": 0}, "on_each_pair's_order": {"agree": 5, "disagree": 0, "too_close_to_tell": 5}}, "PBEsol against r²SCAN+rVV10": {"on_each_member's_sign": {"agree": 5, "disagree": 0}, "on_each_pair's_order": {"agree": 6, "disagree": 0, "too_close_to_tell": 4}, "mean_difference": 0.036, "mean_absolute_difference_as_percent_of_the_mean_size": 5.6, "mean_absolute_difference_in_changes_between_members_as_percent_of_their_mean_size": 14.9}, "rev-vdW-DF2 against r²SCAN+rVV10": {"on_each_member's_sign": {"agree": 5, "disagree": 0}, "on_each_pair's_order": {"agree": 5, "disagree": 0, "too_close_to_tell": 5}, "mean_difference": -0.16, "mean_absolute_difference_as_percent_of_the_mean_size": 25.1, "mean_absolute_difference_in_changes_between_members_as_percent_of_their_mean_size": 36.2}}}]}